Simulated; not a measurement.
{"material": "Pm-3m TiRe(110) on P-4m2 CdZnTe₂(100) [zincblende (110)]", "family": "metals on semiconductors and insulators", "design": {"substrate": "CdZnTe2", "film": "TiRe", "fit": 1}, "method": "One abrupt interface between two stoichiometric slabs in vacuum, at 0 K, with the film strained to the substrate. Indices are on the axes of each space group's standard setting. Each crystal was relaxed beforehand in r²SCAN+rVV10 in VASP. The learned potential PET-MAD ranked its faces and endings, and with D3 chose the arrangement, and but for magnetic metals and some other magnets set the film's thinning and inner displacements and each slab's far face, which DFT holds as they are. r²SCAN+rVV10 in our DFT code (PAW, 480 eV, dipole correction) relaxed up to 6 Å on each side of the interface, and the same atoms of each slab alone, for up to three pairs of endings. The values are those of the pair with the highest work of separation less the cost of its two cuts, which is the potential's less what the bare slabs gain in DFT. Band edges are those of the unstrained bulk crystals in HSE06, plus any spin–orbit shift from r²SCAN in VASP, lined up by the atoms' potentials in each slab's middle, and followed to the interface along any field there.", "check_against_measurements": {"summary": "The barriers were compared with published measurements on 249 pairs, whatever face was measured and with a pair's two barriers related by its measured gap, and were 0.45 eV off for electrons and 0.53 for holes (root mean square), with the largest misses on wide gaps. Their differences between two substrates under one metal beat predicting none, though for electrons only narrowly without the gaps of over 5 eV, but those between two metals on one substrate didn't: they were 0.44 eV off against 0.38, though 70% of those measured at 0.2 eV or more had the right sign. The works were compared with those of 62 pairs, mostly from liquid drops on ceramics or glass and then raised by 28% (the median by which the solid metals' calculated surface energies exceed their liquids' measured surface tensions), and were 0.76 J/m² too high on average, most of all on nitrides, SiC and diamond, and their differences were worse than predicting none (1.04 against 0.54 J/m²). The dipole is unchecked. Where two metals' barriers were calculated to differ by 0.65 eV or more, the measured difference was typically a third of that, so a ranking of metals is the calculation's, and may not hold in real contacts. The 25 electron barriers that were calculated at 0.6 eV or less, with 1.5 eV or more for holes, were 0.5 eV too low on average. About a fifth of the library was added after this comparison: most of its magnets, ordered alloys and semimetals, every crystal of over 24 atoms, and those with Pr, Nd or a noble gas. Eleven electron barriers with those metals, seven of them Cr's, were then 0.77 eV off, or 0.43 without Cr on BN, which was 2.2 eV too low. Three more were stopped unfinished.", "properties": {"electron barrier": {"bar": "missed, with an error in a change of substrate of 0.63 eV, against a bar of 0.40 and 1.31 for predicting no change", "least_change_taken_as_resolved": "0.65 eV"}, "hole barrier": {"bar": "missed, with an error in a change of substrate of 0.80 eV, against a bar of 0.40 and 1.71 for predicting no change", "least_change_taken_as_resolved": "0.8 eV"}}, "failed": {"a barrier's change between two metals on one substrate": "an error of 0.44 eV, against a bar of 0.40 and 0.38 for predicting no change", "work of separation": "an error in a change of 1.04 J/m², against a bar of 0.45 and 0.54 for predicting no change"}}, "known_limit": "Against measurements of liquid metals on crystals with a gap, this method's works of separation did worse than predicting no change. They are those of ideal, clean faces, and can be many times the measured ones, above all on diamond, SiC and nitrides.", "warnings": ["Under this face, CdZnTe₂'s ordered cell has planes with unlike shares of Cd and Zn, where a random alloy's are alike. So its bare levels and the values belong to this ordering and ending, and needn't be the alloy's.", "CdZnTe₂ is a small ordered cell, which stands for a crystal whose mixed atoms are usually disordered. Its gap and band edges may differ from a random one's by a few tenths of an eV.", "Nothing tests how far the two crystals would react in time, or whether this interface could be grown. Other faces, endings or oxygen contents can give very different values."], "substrate": {"formula": "CdZnTe2", "space_group": "P-4m2", "lattice_lengths_A": [4.431, 4.431, 6.381], "face": "(100)", "cells_in_the_ending": 1, "outer_planes_before_relaxing": "ZnTe, CdTe at 2.2 Å", "on_the_relaxed_bare_face": "each element's outermost atom lies at a depth of 0.0 Å for Te, 0.8 Å for Zn and 2.3 Å for Cd", "hse06_gap_eV": 1.53, "r2scan_rvv10_gap_without_spin_orbit_coupling_eV": 1.36, "spin_orbit_coupling_included": true, "bare_ionisation_energy_eV": 5.42, "bare_electron_affinity_eV": 3.89}, "film": {"formula": "TiRe", "space_group": "Pm-3m", "lattice_lengths_A": [3.097, 3.097, 3.097], "face": "(110)", "cells_in_the_ending": 1, "outer_planes_before_relaxing": "TiRe, TiRe at 2.2 Å", "on_the_relaxed_bare_face": "each element's outermost atom lies at a depth of 0.0 Å for Re and 0.0 Å for Ti", "note": "The lattice lengths are the unstrained crystal's, and the bare levels the strained film's.", "bare_work_function_eV": 4.72}, "fit": "2 cells of TiRe(110) on 1 of CdZnTe₂(100), with [1-10] along [010], in 28.3 Å² and 44 atoms; the film is strained by +3.0% and +1.2% in the plane and −2.0% along its normal", "values": {"electron_barrier_eV": 0.3, "hole_barrier_eV": 1.23, "work_of_separation_J_per_m2": 2.15, "shortest_distance_across_A": 2.52, "interface_dipole_eV": 0.54}, "standard_errors": {}, "definitions": {"electron_barrier_eV": "The substrate's conduction edge less the Fermi level.", "hole_barrier_eV": "The Fermi level less the substrate's valence edge.", "work_of_separation_J_per_m2": "The energy to part the interface into two relaxed slabs, with the film still strained.", "shortest_distance_across_A": "The shortest distance between an atom of the substrate and one of the film.", "interface_dipole_eV": "How far joining raises the film's levels against the substrate's, from where a common vacuum level puts them."}, "search": ["the learned potential PET-MAD, with D3's dispersion, relaxed 32 placings of 2 pairs of endings, and has a work of separation of 2.42 J/m² for this one", "CdZnTe₂ ends, before relaxing and in one cell of its face, in ZnTe, CdTe at 2.2 Å", "TiRe ends, before relaxing and in one cell of its face, in TiRe, TiRe at 2.2 Å", "CdZnTe₂'s indices are on its ordered cell's axes, and its (100) is the (110) face of its parent zincblende"], "other_endings": ["in the same DFT with CdZnTe₂ ending in CdTe, ZnTe at 2.2 Å, which ranks 0.16 J/m² behind: electron barrier 0.15 eV, hole barrier 1.38 eV, dipole +0.79 eV and work of separation 1.99 J/m², with a bare ionisation energy of 5.32 eV for CdZnTe₂ and Re–Cd nearest across (its joined cell's furthest atom, of Cd, moved 0.33 Å; less sure, for charge in r²SCAN's own bands)"], "bonding": "shortest distance across 2.52 Å (Re–Zn, the film's atom first); contacts within 1.17 times their covalent radii and 0.7 Å of both atoms' shortest: Re–Zn 7.1 per nm² at 2.52–2.68 Å, Ti–Te 7.1 per nm² at 2.73–2.84 Å, Ti–Zn 7.1 per nm² at 3.00–3.01 Å, Re–Te 7.1 per nm² at 3.02 Å", "structure": {"cell_A": [[4.431, 0.0, 0.0], [0.0, 6.381, 0.0], [0.0, 0.0, 46.08]], "symbols": "Cd Te Zn Te Cd Te Zn Te Cd Te Zn Te Cd Te Zn Te Cd Te Zn Te Ti Re Ti Re Ti Re Ti Re Ti Re Ti Re Ti Re Ti Re Ti Re Ti Re Ti Re Ti Re", "substrate_atoms": 20, "positions_from_the_learned_potential_A": [[4.43, 5.92, 7.29], [2.21, 4.46, 6.57], [2.21, 3.23, 8.88], [4.43, 1.75, 8.94], [0.0, 0.0, 11.14], [2.22, 4.65, 11.14], [2.22, 3.19, 13.36], [0.0, 1.73, 13.36], [0.0, 0.0, 15.57], [2.22, 4.65, 15.57], [2.22, 3.19, 17.79], [0.0, 1.73, 17.79], [0.0, 0.0, 20.0], [2.22, 4.65, 20.0], [2.22, 3.18, 22.18], [0.0, 1.73, 22.23], [0.01, 6.34, 24.36], [2.23, 4.65, 24.41], [2.21, 3.72, 26.83], [0.0, 1.7, 26.66], [2.22, 3.44, 39.51], [0.0, 5.03, 39.43], [0.01, 3.44, 37.36], [2.22, 5.04, 37.42], [2.23, 3.44, 35.25], [0.01, 5.04, 35.24], [0.01, 3.44, 33.1], [2.22, 5.03, 33.12], [2.22, 3.42, 30.95], [0.01, 5.02, 30.98], [0.01, 3.46, 28.86], [2.22, 5.07, 28.95], [2.22, 0.25, 39.51], [0.0, 1.84, 39.43], [0.01, 0.25, 37.36], [2.22, 1.85, 37.42], [2.23, 0.25, 35.25], [0.01, 1.85, 35.24], [0.01, 0.26, 33.11], [2.22, 1.85, 33.1], [2.22, 0.28, 30.99], [0.01, 1.85, 30.92], [0.01, 0.18, 28.89], [2.22, 1.76, 28.7]], "relaxed_positions_A": [[4.43, 5.92, 7.29], [2.21, 4.46, 6.57], [2.21, 3.23, 8.88], [4.43, 1.75, 8.94], [0.0, 0.0, 11.14], [2.22, 4.65, 11.14], [2.22, 3.19, 13.36], [0.0, 1.73, 13.36], [0.0, 0.0, 15.57], [2.22, 4.65, 15.57], [2.22, 3.19, 17.79], [0.0, 1.73, 17.79], [0.0, 0.0, 20.0], [2.22, 4.65, 20.0], [2.22, 3.17, 22.2], [0.0, 1.71, 22.24], [0.01, 6.32, 24.42], [2.22, 4.63, 24.41], [2.22, 3.64, 26.84], [0.01, 1.75, 26.66], [2.22, 3.43, 39.5], [0.0, 5.03, 39.42], [0.01, 3.44, 37.36], [2.22, 5.03, 37.42], [2.23, 3.44, 35.24], [0.01, 5.03, 35.23], [0.01, 3.43, 33.11], [2.22, 5.03, 33.11], [2.22, 3.43, 30.94], [0.01, 5.02, 30.98], [0.01, 3.52, 28.87], [2.22, 5.14, 28.87], [2.22, 0.24, 39.5], [0.0, 1.84, 39.42], [0.01, 0.25, 37.36], [2.22, 1.84, 37.42], [2.23, 0.25, 35.24], [0.01, 1.84, 35.23], [0.01, 0.26, 33.1], [2.22, 1.85, 33.1], [2.22, 0.28, 30.98], [0.01, 1.86, 30.91], [0.01, 0.19, 28.9], [2.22, 1.72, 28.71]], "largest_force_eV_per_A": 0.041}, "run_times": ["structure search with the learned potential PET-MAD and D3 (44 atoms): 110 s on 16 vCPUs (AMD EPYC).", "r²SCAN+rVV10 potentials and edges of a bulk crystal in our DFT code (4 atoms): 5 s on 16 vCPUs (AMD EPYC).", "HSE06 band edges of a bulk crystal in our DFT code (4 atoms): 8 s on 16 vCPUs (AMD EPYC).", "r²SCAN+rVV10 relaxation of a slab in our DFT code, 5 runs (20 to 44 atoms): 21 to 1,226 s each on 16 vCPUs (AMD EPYC, Intel Xeon).", "r²SCAN+rVV10 single point of a slab in our DFT code, 5 runs (20 to 44 atoms): 35 to 262 s each on 16 vCPUs (AMD EPYC, Intel Xeon)."]}